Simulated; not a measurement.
{"property": "segregation of a dopant, solute or vacancy to a planar fault", "host": "ZnSe", "host_structure": "zinc-blende", "fault": "coherent twin boundary on (1 1 1)", "guest": "P on a site of Se, at a charge of −1", "series": ["Guests on sites of Se at the coherent twin boundary on (1 1 1) in zinc-blende ZnSe"], "definition": "A segregation energy is that of the cell with the guest at a site, less that with it at the reference, 7.8 Å from the fault's middle. A negative one means that the fault binds the guest. The twin is a rotated one, which keeps the crystal's polarity. The cell has a uniform background of opposite charge, and no free carriers. The record is for this charge alone, which needn't be the stable one. The fault is polar: in r²SCAN an electron's potential energy steps by +0.006 eV across it, as the height rises towards the cation face. So a negative guest lies 0.006 eV higher anywhere above the fault, until free carriers screen the step. Its energies are shifted to count from the crystal on the other side, with the repeated cell's own field taken out. Every method takes r²SCAN's step, so they agree more than they otherwise would.", "method": "r²SCAN, with plane waves and PAW, in a fixed periodic cell of 240 sites, in which the faults lie 16 Å apart and the guest 13.9 Å from its images. The learned potential PET-MAD, which knows no charge, relaxed 20 starts, with the guest or its neighbours pushed off each site. r²SCAN relaxed every atom, from each ideal site, shaken and without symmetry. The plane waves faded out smoothly about a cutoff of 450 eV, with Gaussian smearing of 0.01 eV, and energies are taken to zero width. The k-mesh was 2×2×1, shifted off Γ. The DFT code's search for lower electronic states ran on each final structure, and included magnetic ones. HSE06 and PBEsol repeated the main sites as single points on r²SCAN's structures, at 300 and 300 eV. The structures were scaled by 0.994 for PBEsol, which brings the pure host to that functional's own volume. There is no spin–orbit coupling, and no vibration or temperature. Neighbours are listed out to 2.99 Å, or to 1.22 times the nearest one's distance if that is more.", "known_errors": "No segregation energy has been checked against a measurement. Wider or longer cells moved ten guests' energies by 0.003 eV (3%) on average, and at most by 0.019. A search with about three times the starts, and harder shakes, changed one of 32 cases drawn at random by over 0.01 eV: an interstitial H, by 0.08. None of those guests had a lone pair.", "segregation_energy_on_the_site_nearest_the_fault's_middle_eV": {"r2SCAN": 0.024, "HSE06": 0.02, "PBEsol": 0.023}, "agreement": "The methods agree on the sign. They span 0.004, or 18% of their mean size.", "lowest_site_near_the_fault": {"height_ang": 4.5, "segregation_energy_eV": {"r2SCAN": 0.006, "HSE06": 0.006, "PBEsol": 0.006}}, "sites": [{"height_ang": 1.23, "segregation_energy_eV": {"r2SCAN": 0.024, "HSE06": 0.02, "PBEsol": 0.023}, "r2SCAN": {"without_the_guest": {"stacking": "hexagonal", "neighbours_ang": "3 Zn at 2.454, 1 Zn at 2.459", "bader_charge_e": -0.84}, "neighbours_ang": "4 Zn at 2.285", "move_off_the_site_ang": 0.0, "bader_charge_e": -0.9, "gap_on_a_mesh_that_misses_the_band_edges_eV": 2.16}}, {"height_ang": -2.05, "segregation_energy_eV": {"r2SCAN": 0.007, "HSE06": 0.005, "PBEsol": 0.007}, "r2SCAN": {"without_the_guest": {"stacking": "cubic", "neighbours_ang": "4 Zn at 2.455", "bader_charge_e": -0.84}, "neighbours_ang": "4 Zn at 2.284", "move_off_the_site_ang": 0.0, "bader_charge_e": -0.9, "gap_on_a_mesh_that_misses_the_band_edges_eV": 2.17}}, {"height_ang": 4.5, "segregation_energy_eV": {"r2SCAN": 0.006, "HSE06": 0.006, "PBEsol": 0.006}, "r2SCAN": {"without_the_guest": {"stacking": "cubic", "neighbours_ang": "4 Zn at 2.454", "bader_charge_e": -0.84}, "neighbours_ang": "4 Zn at 2.284", "move_off_the_site_ang": 0.0, "bader_charge_e": -0.9, "gap_on_a_mesh_that_misses_the_band_edges_eV": 2.18}}, {"height_ang": -5.32, "segregation_energy_eV": {"r2SCAN": 0.0}, "r2SCAN": {"without_the_guest": {"stacking": "cubic", "neighbours_ang": "4 Zn at 2.454", "bader_charge_e": -0.84}, "neighbours_ang": "4 Zn at 2.284", "move_off_the_site_ang": 0.0, "bader_charge_e": -0.9, "gap_on_a_mesh_that_misses_the_band_edges_eV": 2.18}}, {"height_ang": 7.77, "role": "the reference", "stands_at_eV": 0.006, "r2SCAN": {"without_the_guest": {"stacking": "cubic", "neighbours_ang": "4 Zn at 2.454", "bader_charge_e": -0.84}, "neighbours_ang": "4 Zn at 2.284", "move_off_the_site_ang": 0.0, "bader_charge_e": -0.9, "gap_on_a_mesh_that_misses_the_band_edges_eV": 2.18}}], "clean_fault_r2SCAN": {"energy_mJ_per_m2": 9.2, "expansion_along_the_normal_ang": 0.012, "volume_for_each_site_ang3": 22.76}, "perfect_crystal_r2SCAN": {"space_group": "F-43m (216)", "unstrained_cell_to_which_the_indices_refer": {"a_ang": 5.667, "b_ang": 5.667, "c_ang": 5.667, "alpha": 90.0, "beta": 90.0, "gamma": 90.0}, "bulk_modulus_at_fixed_shape_and_sites_GPa": 65, "unstrained_gap_eV": 1.88}, "structures_r2SCAN": {"about": "The atoms are those nearest the guest, in Å from it, with z along the fault's normal.", "cell_ang": [[12.021, -6.94, 0.0], [0.0, 13.88, 0.0], [0.0, 0.0, 32.739]], "at_a_height_of_1.23_ang": ["P 0.000 0.000 0.000", "Zn 1.866 1.077 0.758", "Zn -0.001 -2.154 0.758", "Zn -1.865 1.078 0.759", "Zn 0.000 0.000 -2.288", "Se 2.009 1.161 3.255", "Se -1.987 -3.469 0.005", "Se 0.000 -2.320 3.256", "Se 1.986 -3.469 0.004", "Se -3.998 0.015 0.004", "Se 2.011 3.456 0.005", "Se 3.998 0.015 0.004", "Se -2.010 1.161 3.256", "Se -2.012 3.456 0.004", "Se 1.989 1.149 -3.288", "Se 0.000 -2.297 -3.288", "Se -1.989 1.149 -3.288"], "at_the_reference": ["P 0.000 0.000 0.000", "Zn -0.001 0.000 -2.283", "Zn 1.866 1.078 0.755", "Zn -0.001 -2.155 0.755", "Zn -1.866 1.078 0.755", "Se 2.008 1.161 3.255", "Se 1.990 -1.148 -3.271", "Se -0.001 -2.320 3.256", "Se 1.989 -3.468 0.008", "Se 0.000 2.298 -3.271", "Se -2.010 1.160 3.255", "Se 2.009 3.458 0.008", "Se 3.999 0.012 0.008", "Se -1.991 -1.149 -3.272", "Se -1.990 -3.468 0.008", "Se -3.999 0.012 0.008", "Se -2.011 3.458 0.008"]}, "run_times": ["r²SCAN relaxation of the perfect crystal, in the DFT code (2 atoms): 9 s on 8 vCPUs (AMD EPYC).", "r²SCAN relaxation of a fault, with single points of it and of the perfect crystal, in the DFT code, 2 runs (20 to 44 atoms): 309 to 900 s each on 16 vCPUs (Intel Xeon).", "a search of a guest's sites and forms on the learned potential PET-MAD (240 atoms): 98 s on 16 vCPUs (AMD EPYC).", "r²SCAN runs of the wide cell without a guest, in the DFT code, 2 runs (240 atoms): 54 to 770 s each on 16 vCPUs (AMD EPYC, Intel Xeon).", "r²SCAN relaxation and single point of a guest at one site, in the DFT code, 5 runs (240 atoms): 978 to 2,197 s each on 16 vCPUs (AMD EPYC, Intel Xeon).", "HSE06 single points on r²SCAN's structures, in the DFT code (240 atoms): 7,010 s on 32 vCPUs (AMD EPYC).", "PBEsol search for the perfect crystal's volume, in the DFT code (2 atoms): 4 s on 8 vCPUs (AMD EPYC).", "PBEsol single points on r²SCAN's structures, in the DFT code, 4 runs (240 atoms): 294 to 1,186 s each on 16 vCPUs (Intel Xeon)."]}